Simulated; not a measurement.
{"film": "amorphous In–Ga–Zn oxide (In:Ga:Zn = 2:1:1)", "defect": "an added N₂ molecule", "series": "N₂ molecules in amorphous In–Ga–Zn oxide (In:Ga:Zn = 2:1:1), from site to site", "method": "Plane-wave PAW DFT in our DFT code, at the one k-point (¼, ¼, ¼) and at the film's own fixed lattice. r²SCAN found the structures, with the middle of a smooth cutoff at 330 eV in the searches and then at 540 eV. HSE06, DD-PBE0 and HISS are single points at those structures, at 510 eV. DD-PBE0 has 1/ε∞ = 0.267 of exact exchange, by the film's calculated ε∞, and HISS is a double range-separated hybrid. An even number of electrons was relaxed without spin, and then tested for a lower magnetic state in r²SCAN, but not in the hybrids. \"HSE06, relaxed\" is no single point, but has each structure converged again in HSE06. At each charge DFT relaxed starting structures about the site. Where a first round of those gave a form of the wanted sort, with an even number of electrons, a learned potential proposed more. The lowest form of that sort was taken, which needn't be the lowest in the cell. Where hops were searched, it then settled, step by step, into any lower minimum that it reaches with its charge kept, either over less than 0.2 eV or, if that minimum is no hop away, by a way no higher than its lowest hop. The film wasn't annealed about it. Only whole, neutral N₂ was searched. The first starts lay within about 3.5 Å of the chosen O, and were followed wherever they relaxed to. No dispersion correction was added, which would lower a molecule's energy in the film. Its turning and rattling are treated as harmonic vibrations, which is crude in a wide void. A formation energy counts from the free molecule at rest. The edges are from a 2×2×2 mesh through Γ. Electrons that spread over more than a quarter of the atoms are the band's, and give no value. Atoms' charges and spins, lengths and harmonic wavenumbers are r²SCAN's, the last with all but the defect's own atoms held. A free energy adds the ideal gases, those atoms' modes and an O₂'s spin states, less the chosen O's three modes for each O of the film that those atoms include or replace, and no other change in the film's vibrations or edges. To see whether the glass itself had relaxed, each of r²SCAN's forms was undone and relaxed, which can miss a gain. A form one hop away wasn't, and may include one. It's the end of a hop that was recorded, and others may end lower. In, Ga and Zn count as bonded to O, F or N within 2.65, 2.35 and 2.5 Å, and to Cl within 0.35 more. Two anions are bonded within 2.1 Å, or 2.3 with Cl. A metal's count of O leaves out an added O₂. Its bond to O is broken or made if it passes that length by 0.15 Å on both sides. Coordinates are in Å from the middle of the defect's anions, or from the O that has most of a lone hole, as are a form's distances to the chosen site and to other forms. The film's change leaves out any atom that is added or taken out, with its bonds.", "film's_making": "The film is modelled by 8 cubic, periodic and stoichiometric cells of 171 atoms, with no surface and no hydrogen of their own. A learned potential cooled each from a melt, at 10 K/ps from 1,900 to 700 K, at no pressure. r²SCAN relaxed the cells to zero pressure, though a cube keeps a shear stress of about 1 GPa, and aged them: it put a vacancy (neutral, and +2) or a proton at each O, or a hydride beside each metal atom, relaxed, undid that and relaxed again, and kept any form that was over 0.04 eV lower with no O–O or metal–metal bond. A wider search can still find lower ones. A sputtered or ALD film isn't made so, and its structure may differ.", "known_errors": "At 30 sites of ten such defects in three compositions, r²SCAN's search was repeated with up to twice the starts and other random shakes. Of their 55 forms, 51 kept their energy within 0.05 eV. The other four differed by 0.3 to 0.5 eV (20 to 35% of r²SCAN's mean gap), two each way, so a search can miss a lower form. In cells four times as large, relaxed again in r²SCAN at the lower cutoff and with no new search, 55 formation energies moved by 0.13 eV, and 39 levels by 0.12 (root mean squares; both about 9% of that gap). Those of charged added O, of two holes and of two trapped electrons moved by up to 0.5. At the same structures, 16 r²SCAN levels differed in VASP by 0.04 eV, and 47 formation energies by 0.08 (root mean squares; 3 and 6% of that gap).", "lab_check": "No energy or level of this defect in an amorphous film was compared with a measurement, so those and their trends with composition are unchecked.", "cell": {"atoms": "In36 Ga18 Zn18 O99", "side_Å": 13.19, "film's_density_g/cm³": 6.1}, "site": "cell 5, site 138, an O that was chosen beside its cell's widest void", "cell's_gap_eV": {"r²SCAN": 1.26, "HSE06": 2.34, "DD-PBE0": 3.2, "HISS": 3.25, "HSE06, relaxed": 2.39}, "charges": [{"charge": "0", "starting_structures": "27", "it_is": "an N₂ molecule", "bonds": ["N–N at 1.094 Å"], "its_anions": [{"atom": "N", "its_metals_(and_how_many_O_each_has)": "none", "Bader_charge_e": -0.07}, {"atom": "N", "its_metals_(and_how_many_O_each_has)": "none", "Bader_charge_e": 0.04}], "from_the_chosen_site_Å": 2.94, "film's_change": {"furthest_move": "O by 0.07 Å"}, "atoms_within_3.5_Å_xyz": "N -0.35 0.01 -0.42; N 0.35 -0.01 0.42; O 2.44 1.50 -0.88; In -2.88 -1.21 0.62; O -1.59 -1.48 2.34; Zn 2.73 1.56 1.05; O -1.10 1.45 2.80; O -2.09 -2.66 -0.61; Ga 2.93 0.00 -1.81; O 1.66 -0.75 -2.95; O 2.98 -1.59 -0.81", "its_own_atoms'_wavenumbers_cm⁻¹": [2400, 159, 144, 132, 75, 62], "formation_energy_eV": {"r²SCAN": -0.1, "HSE06": 0.18, "DD-PBE0": 0.17, "HISS": 0.12, "HSE06, relaxed": 0.17}, "to_add_for_a_free_energy_eV": {"against": "1 bar of N₂", "100 °C": 0.51}}], "note_on_the_runs": "A run of rough relaxations has up to four, with the time of all and the steps of the longest.", "run_times": ["rough r²SCAN relaxations of a search, in our DFT code, 8 runs (171 to 173 atoms): 70 to 3,909 s each on 4 vCPUs (AMD EPYC, Intel Xeon).", "relaxations with a learned potential, and not DFT (173 atoms): 5 s on one shared H100.", "r²SCAN relaxation and single point, in our DFT code, 2 runs (171 to 173 atoms): 189 to 440 s each on 8 vCPUs (AMD EPYC, Intel Xeon).", "single points in HSE06, DD-PBE0, HISS, with the search for lower states, in our DFT code, 2 runs (171 to 173 atoms): 45 to 48 s each on one H100.", "HSE06 relaxation and single point, in our DFT code (173 atoms): 26 s on one H100.", "r²SCAN force constants by finite differences, in our DFT code, 2 runs (171 to 173 atoms): 402 to 1,475 s each on 8 vCPUs (Intel Xeon).", "the molecule N₂ in each method, with its modes, in our DFT code (2 atoms): 489 s on 8 vCPUs (Intel Xeon).", "rough r²SCAN relaxations of a search, in our DFT code (171 atoms): 49 s on 8 vCPUs (AMD EPYC).", "HSE06 relaxation and single point, in our DFT code (171 atoms): 23 s on one H200.", "single points in r²SCAN, HSE06, DD-PBE0, HISS, with the search for lower states, in our DFT code (171 atoms): 144 s on one H200.", "single points in HSE06, with the search for lower states, in our DFT code (171 atoms): 37 s on one H200."]}